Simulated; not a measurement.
{"property": "nucleation of a metal on a surface: a small cluster, flat against heaped", "metal": "Ag", "atoms": 4, "substrate": "Cu(100)", "series": ["Ag clusters on Cu(100), by the number of atoms", "Clusters of 4 atoms on Cu(100), by the metal", "Clusters of 4 Ag atoms, by the substrate"], "slab": "The slab was cut from the bulk crystal, and its lowest 32 atoms are held. Its cell has 80 atoms.", "method": "Plane-wave PAW DFT, with a dipole correction, a 3×3 k-mesh and 0.15 eV of Gaussian smearing, from which the energies are extrapolated to none. r²SCAN+rVV10 (cutoff 450 eV) chose the structures. RPBE (420 eV) and PBEsol (420 eV) relaxed those again wherever they give a value, with no wider search. Each of these has its own lattice constant. In the DFT code each final energy had a search for lower electronic states with collinear spins, which doesn't try every magnetic order. There is no spin–orbit, zero-point or thermal term, and no vibrations were calculated. The free atom is in each method's lowest state, which needn't be the real atom's.", "search": "The learned potentials PET-MAD-S v1.6.0 and PET-OMat-S v1.0.0 (with D3) relaxed 200 random, grown and altered starts, and any that split or came within 4.3 Å of its periodic image was dropped. r²SCAN+rVV10 at 450 eV on a 2×2 k-mesh shifted off Γ began to relax 12 of their low structures, and went on with 5, of which 3 had the full settings. A potential also chose some of the relaxations' steps, but every structure here ends on DFT's own forces (at most 0.06 eV/Å, or 0.08 in the other relaxed methods).", "definitions": "A cluster is heaped if an atom sits on top of others, or stands over 1.2 Å above one and clearly further from the slab, so an upright one counts. Any other is called flat, and can be tilted, puckered or even three-dimensional. Either may be a saddle. One under which a bond of the slab has parted counts apart, as reacted. Reactions, alloying and defects weren't searched for. But for their difference, the energies are of the lower of flat and heaped, and a positive binding is a gain.", "known_errors": "This method missed our own marks against measurements. In r²SCAN+rVV10, dimers' binding on metals had a median error of 47% (0.09 eV; always guessing the measured median gives 34%), too strong in 6 of 14, with the right sign in 10 of 11 changes over 0.1 eV. Lone atoms' binding, nearly all on metals, had a median error of 26% (0.53 eV; always guessing the measured median gives 15%), too strong in 21 of 26, with the right sign in 48 of 62 changes over 0.1 eV. Whether the flat cluster of six is the lower gave the observed wetting in 50 of 59 pairs, and wrongly said 'wets' in 9 and 'does not wet' in 0, while guessing that metals alone are wetted gets 50. No nitride, silica or passivated face was among these. A search of twice the effort from another seed, on 25 random pairs of this sort, ended over 0.1 eV lower for 8 of 129 structures and as much higher for 1 (by at most 1.2 eV, or 11% of that one's binding against free atoms). It found 6 forms that the first hadn't, and missed 3. With a denser mesh (and a metal one layer thicker) or a wider sheet, the binding per atom of 12 clusters of four against free atoms moved by at most 0.09 eV (2%). Heaped less flat moved by at most 0.11 eV (10% of its mean size), but for one case whose new search missed the lowest heap, by 2.0 eV.", "energies_eV": {"heaped less flat, for the whole cluster (positive if flat is lower)": {"r²SCAN+rVV10": 0.98, "RPBE": 0.61, "PBEsol": 0.93}, "binding per atom, against lone adatoms": {"r²SCAN+rVV10": 0.2, "RPBE": 0.12, "PBEsol": 0.21}, "binding of the last atom, against a lone adatom": {"r²SCAN+rVV10": 0.31, "RPBE": 0.15, "PBEsol": 0.31}, "energy per atom over the bulk metal": {"r²SCAN+rVV10": 0.13, "RPBE": 0.0, "PBEsol": 0.12}, "binding per atom, against free atoms": {"r²SCAN+rVV10": 3.04, "RPBE": 2.01, "PBEsol": 2.97}, "binding against two clusters, of 2 and 2 atoms": {"r²SCAN+rVV10": 0.36, "RPBE": 0.19, "PBEsol": 0.36}}, "agreement_on_the_sign": {"heaped less flat, for the whole cluster (positive if flat is lower)": "all 3 methods agree", "binding per atom, against lone adatoms": "all 3 methods agree"}, "structures_in_r²SCAN+rVV10": {"surface_cell_ang": [[10.07, 0.0], [0.0, 10.07]], "flat": {"shape": "planar", "raised_atoms": 0, "distances_between_neighbours_ang": [2.78, 2.78, 2.78, 2.78], "each_atom's_nearest_in_the_slab_ang": ["Cu 2.56, Cu 2.64, Cu 2.64, Cu 2.68", "Cu 2.56, Cu 2.64, Cu 2.64, Cu 2.68", "Cu 2.56, Cu 2.64, Cu 2.64, Cu 2.68", "Cu 2.56, Cu 2.64, Cu 2.64, Cu 2.68"], "heights_over_the_clean_slab's_highest_atom_but_H_ang": [1.95, 1.95, 1.95, 1.95], "largest_move_of_a_slab_atom_but_H_ang": 0.12, "bader_charge_e": -0.23, "atoms'_Hirshfeld_moments_muB": [0.0, 0.0, 0.0, 0.0], "moment_of_the_cell_muB": 0.0, "work_function_eV": 4.12, "binding_within_the_cluster_lifted_off_and_frozen_eV": 4.2, "binding_of_that_frozen_cluster_to_the_slab_eV": 7.96, "distance_to_its_periodic_image_ang": 7.3, "atoms_from_its_middle_ang": ["Ag -1.39 1.39 0.00", "Ag 1.39 -1.39 0.00", "Ag -1.39 -1.39 0.00", "Ag 1.39 1.39 0.00"], "nearest_slab_atoms_ang": ["Cu 2.55 -2.55 -1.96", "Cu -2.55 2.55 -1.96", "Cu -2.55 -2.55 -1.96", "Cu 2.55 2.55 -1.96", "Cu 0.00 -2.57 -1.90", "Cu 2.57 0.00 -1.90", "Cu -2.57 0.00 -1.90", "Cu 0.00 2.58 -1.90", "Cu 0.00 0.00 -1.82"]}, "heaped": {"shape": "three-dimensional", "raised_atoms": 1, "distances_between_neighbours_ang": [2.71, 2.71, 2.72, 2.79, 2.79], "each_atom's_nearest_in_the_slab_ang": ["Cu 2.56, Cu 2.58, Cu 2.63, Cu 2.67", "Cu 3.78", "Cu 2.54, Cu 2.64, Cu 2.64, Cu 2.73", "Cu 2.56, Cu 2.58, Cu 2.63, Cu 2.67"], "heights_over_the_clean_slab's_highest_atom_but_H_ang": [1.91, 3.85, 1.94, 1.91], "largest_move_of_a_slab_atom_but_H_ang": 0.08, "bader_charge_e": -0.15, "atoms'_Hirshfeld_moments_muB": [0.0, 0.0, 0.0, 0.0], "moment_of_the_cell_muB": 0.0, "work_function_eV": 4.06, "binding_within_the_cluster_lifted_off_and_frozen_eV": 4.32, "binding_of_that_frozen_cluster_to_the_slab_eV": 6.85, "distance_to_its_periodic_image_ang": 7.3, "atoms_from_its_middle_ang": ["Ag 1.72 0.95 -0.49", "Ag 0.30 -0.30 1.45", "Ag -1.07 1.07 -0.47", "Ag -0.95 -1.72 -0.49"], "nearest_slab_atoms_ang": ["Cu -2.23 2.23 -2.41", "Cu 2.87 2.22 -2.40", "Cu -2.22 -2.87 -2.40", "Cu 2.88 -0.34 -2.40", "Cu 0.34 -2.88 -2.40", "Cu 0.34 -0.34 -2.33", "Cu -2.25 -0.33 -2.36", "Cu 0.33 2.25 -2.36"]}}, "lone_adatom": {"binding_against_the_free_atom_eV": {"r²SCAN+rVV10": 2.84, "RPBE": 1.89, "PBEsol": 2.76}, "in_r²SCAN+rVV10": {"each_atom's_nearest_in_the_slab_ang": ["Cu 2.57, Cu 2.57, Cu 2.58, Cu 2.58"], "heights_over_the_clean_slab's_highest_atom_but_H_ang": [1.86], "largest_move_of_a_slab_atom_but_H_ang": 0.03, "bader_charge_e": -0.05, "atoms'_Hirshfeld_moments_muB": [0.0], "moment_of_the_cell_muB": 0.0, "work_function_eV": 4.33}}, "free_atom's_unpaired_electrons": {"r²SCAN+rVV10": 1.0, "RPBE": 1.0, "PBEsol": 1.0}, "bulk_metal_cohesive_energy_eV": {"r²SCAN+rVV10": 3.17, "RPBE": 2.02, "PBEsol": 3.09}, "clean_slab_in_r²SCAN+rVV10": {"work_function_eV": 4.6}, "other_runs": "Those of the lone adatom, the clean slab and the other references are in this pair's record of two atoms, and each smaller cluster's in its own.", "run_times": ["search for a cluster's structures on the learned potential PET-MAD-S v1.6.0 (84 atoms): 544 s on 8 vCPUs (AMD EPYC).", "search for a cluster's structures on the learned potential PET-OMat-S v1.0.0 (84 atoms): 186 s on 8 vCPUs (Intel Xeon).", "r²SCAN+rVV10 points of a first look at a cluster (first steps chosen on PET-MAD-S v1.6.0, corrected to them), in the DFT code, 7 runs (84 atoms): 72 to 176 s each on 8 vCPUs (AMD EPYC 9755, Intel Xeon).", "r²SCAN+rVV10 points of a first look at a cluster (first steps chosen on PET-OMat-S v1.0.0, corrected to them), in the DFT code, 5 runs (84 atoms): 115 to 217 s each on 8 vCPUs (AMD EPYC 9755, Intel Xeon).", "r²SCAN+rVV10 points that relax a cluster (first steps chosen on PET-OMat-S v1.0.0, corrected to them), in the DFT code (84 atoms): 341 s on 8 vCPUs (AMD EPYC 9755).", "r²SCAN+rVV10 points that relax a cluster, with the search for lower states (first steps chosen on PET-MAD-S v1.6.0, corrected to them), in the DFT code, 2 runs (84 atoms): 704 to 1,607 s each on 16 vCPUs (AMD EPYC, Intel Xeon).", "r²SCAN+rVV10 points that relax a cluster, with the search for lower states (first steps chosen on PET-OMat-S v1.0.0, corrected to them), in the DFT code (84 atoms): 2,296 s on 16 vCPUs (Intel Xeon).", "RPBE points that relax a cluster, with the search for lower states (first steps chosen on PET-MAD-S v1.6.0, corrected to them), in the DFT code, 2 runs (84 atoms): 330 to 498 s each on 16 vCPUs (AMD EPYC, Intel Xeon 6975P-C).", "PBEsol points that relax a cluster, with the search for lower states (first steps chosen on PET-MAD-S v1.6.0, corrected to them), in the DFT code, 2 runs (84 atoms): 329 to 391 s each on 16 vCPUs (AMD EPYC, Intel Xeon).", "r²SCAN+rVV10 single points of a cluster lifted off its slab, with the search for lower states, in the DFT code, 2 runs (4 atoms): 55 to 118 s each on 8 vCPUs (AMD EPYC, Intel Xeon)."]}